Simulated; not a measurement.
{"material": "amorphous Si₉₃Ta₇ oxide", "family": "silicate, aluminate and oxynitride glasses", "design": {"Al": 0, "Mg": 0, "Sr": 0, "La": 0, "Y": 0, "Sc": 0, "Ta": 7, "Ti": 0, "nitrogen": 0}, "nominal_atomic_percent": {"Si": 30.64, "Ta": 2.31, "O": 67.05}, "method": "One small cell of this glass, which a learned potential quenched from the melt. r²SCAN in the DFT code relaxed the atoms without spin, in a cell whose volume the potential had set, and HSE06 was run on the result. A gap lies between a cell's highest filled and lowest empty levels at Γ, so tail and defect states count. The formation energy is from the elements' crystals and O₂ and N₂ molecules, with no correction. The quench is many orders of magnitude faster than any real melt's, and the glass has no hydrogen or pores, so a deposited film may be denser or lighter. This composition may crystallise or unmix when it is really melted.", "check_against_measurements": "None of these values has been checked against measurements.", "atoms_in_the_cell": {"O": 53, "Si": 24, "Ta": 2}, "shows_crystalline_order": false, "formation_energy_ev_per_atom": -2.893, "r2scan_gap_ev": 5.293, "hse06_gap_ev": 6.523, "relaxation": {"converged": true, "steps": 7, "energy_change_ev": -0.075, "largest_force_left_ev_per_angstrom": 0.015}, "structure_from_the_learned_potential": {"cubic_cell_side_angstrom": 10.649, "positions_angstrom": {"O": [[8.587, 5.742, 3.57], [9.375, 6.981, 0.705], [2.107, 2.032, 2.937], [4.782, 2.57, 2.676], [8.314, 1.275, 5.306], [2.328, 9.564, 0.264], [6.64, 5.493, 7.648], [5.501, 9.689, 3.929], [10.141, 1.236, 3.247], [5.208, 5.529, 5.295], [10.212, 7.407, 4.645], [4.9, 0.141, 6.729], [8.372, 6.654, 6.241], [9.123, 1.123, 9.206], [6.908, 1.184, 10.574], [3.221, 2.022, 7.457], [3.37, 8.913, 7.863], [1.146, 10.35, 8.636], [3.012, 6.469, 3.859], [5.111, 2.649, 9.239], [9.12, 3.644, 4.834], [2.956, 1.044, 10.123], [6.076, 3.686, 0.709], [3.67, 8.315, 2.31], [3.836, 1.535, 4.855], [9.864, 3.651, 2.287], [10.543, 3.419, 9.33], [7.598, 8.001, 4.257], [1.43, 3.457, 0.824], [7.801, 3.358, 9.473], [9.07, 2.894, 7.257], [0.145, 8.188, 9.962], [1.316, 7.184, 1.771], [6.724, 3.394, 6.053], [6.338, 8.75, 1.921], [4.445, 4.24, 7.34], [0.976, 8.523, 6.605], [7.268, 3.541, 2.977], [4.401, 0.016, 1.613], [6.257, 8.001, 7.41], [1.63, 8.714, 3.954], [2.582, 3.886, 9.169], [5.105, 5.153, 2.727], [8.423, 9.475, 10.333], [6.95, 10.414, 8.38], [2.267, 0.008, 6.263], [10.122, 9.993, 5.034], [3.27, 3.994, 4.252], [8.117, 10.313, 3.278], [0.95, 5.689, 10.272], [0.481, 0.908, 0.518], [8.359, 7.287, 8.835], [4.875, 9.721, 9.877]], "Si": [[9.131, 8.034, 10.07], [8.73, 4.147, 3.346], [9.187, 0.398, 4.248], [3.752, 10.415, 0.159], [9.165, 2.711, 8.843], [5.781, 4.646, 6.561], [7.453, 6.881, 7.551], [0.389, 6.97, 0.44], [1.212, 4.112, 10.017], [8.249, 2.792, 5.888], [5.823, 3.748, 2.282], [7.852, 0.195, 9.65], [4.877, 9.351, 2.437], [1.933, 9.557, 7.423], [1.522, 0.144, 10.155], [8.692, 6.912, 4.671], [3.491, 2.508, 3.646], [2.351, 7.653, 2.953], [4.154, 5.34, 4.052], [6.994, 9.182, 3.381], [6.456, 2.712, 10.148], [0.439, 8.693, 5.071], [3.824, 3.189, 8.386], [3.556, 0.961, 6.308]], "Ta": [[5.281, 9.486, 8.017], [0.511, 2.21, 1.954]]}}, "structure_relaxed_by_dft": {"cubic_cell_side_angstrom": 10.649, "positions_angstrom": {"O": [[8.587, 5.746, 3.597], [9.38, 6.983, 0.712], [2.134, 2.081, 2.954], [4.826, 2.563, 2.704], [8.297, 1.254, 5.303], [2.311, 9.556, 0.259], [6.678, 5.47, 7.662], [5.498, 9.702, 3.911], [10.119, 1.251, 3.226], [5.257, 5.55, 5.297], [10.198, 7.432, 4.638], [4.898, 0.131, 6.757], [8.358, 6.706, 6.257], [9.1, 1.114, 9.197], [6.899, 1.183, 10.576], [3.234, 2.039, 7.433], [3.329, 8.951, 7.898], [1.119, 10.386, 8.649], [3.032, 6.44, 3.83], [5.126, 2.648, 9.203], [9.117, 3.623, 4.827], [2.948, 1.037, 10.13], [6.04, 3.686, 0.69], [3.671, 8.32, 2.304], [3.843, 1.478, 4.837], [9.926, 3.7, 2.31], [10.539, 3.402, 9.312], [7.56, 7.997, 4.241], [1.419, 3.427, 0.777], [7.797, 3.35, 9.466], [9.06, 2.874, 7.246], [0.136, 8.159, 9.933], [1.318, 7.179, 1.759], [6.721, 3.389, 6.05], [6.332, 8.771, 1.907], [4.446, 4.267, 7.33], [0.943, 8.547, 6.616], [7.313, 3.556, 2.926], [4.386, 0.016, 1.603], [6.194, 7.963, 7.408], [1.645, 8.675, 3.971], [2.584, 3.896, 9.146], [5.129, 5.14, 2.738], [8.46, 9.489, 10.386], [6.939, 10.344, 8.427], [2.261, 0.005, 6.268], [10.143, 10.013, 4.998], [3.348, 3.98, 4.324], [8.111, 10.317, 3.258], [0.92, 5.676, 10.257], [0.484, 0.897, 0.549], [8.331, 7.319, 8.853], [4.858, 9.702, 9.893]], "Si": [[9.128, 8.036, 10.088], [8.759, 4.161, 3.349], [9.178, 0.405, 4.227], [3.73, 10.402, 0.155], [9.155, 2.702, 8.833], [5.798, 4.654, 6.565], [7.43, 6.894, 7.566], [0.389, 6.964, 0.43], [1.209, 4.107, 9.986], [8.239, 2.776, 5.876], [5.847, 3.752, 2.275], [7.847, 0.18, 9.671], [4.874, 9.362, 2.428], [1.897, 9.578, 7.437], [1.511, 0.149, 10.168], [8.675, 6.931, 4.684], [3.535, 2.516, 3.673], [2.359, 7.635, 2.946], [4.194, 5.34, 4.065], [6.986, 9.187, 3.364], [6.455, 2.707, 10.136], [0.44, 8.701, 5.07], [3.832, 3.2, 8.371], [3.561, 0.948, 6.307]], "Ta": [[5.247, 9.468, 8.038], [0.546, 2.232, 1.974]]}}, "run_times": ["a learned potential's quench at 7 K/ps in LAMMPS, 4 melts to a run, 4 runs (400 to 401 atoms): 4,148 to 4,281 s each on 4 vCPUs (AMD EPYC).", "a learned potential's quench of 6 small cells in LAMMPS (79 atoms): 179 s on 4 vCPUs (AMD EPYC).", "r²SCAN relaxation, 6 runs (79 to 82 atoms): 23 to 36 s each on 16 vCPUs (AMD EPYC, Intel Xeon).", "r²SCAN single point, 6 runs (79 to 82 atoms): 5 to 17 s each on 16 vCPUs (AMD EPYC, Intel Xeon).", "HSE06 single point, 6 runs (79 to 82 atoms): 15 to 27 s each on 16 vCPUs (AMD EPYC, Intel Xeon)."]}